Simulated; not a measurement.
{"series": "Paramagnetic pairs with O on a site of P in zinc-blende GaP, at the charge 0", "what_changes": "its partner (a small v is a vacancy)", "about": "These values are gathered from the members' own records, and the series may have further members that aren't given here. A pair of members is compared in the methods that have both. The methods disagree on it if two put it in opposite orders, each by more than any stated margin, and it's otherwise too close to tell if one is within that margin. Signs are counted likewise. A percentage is null where the mean size is within the margin. Agreement between methods doesn't show that they're right.", "quantities": [{"quantity": "the principal hyperfine coupling of ⁶⁹Ga, for the shell and along the axis where it's largest in HSE06, in MHz", "methods_and_checks": ["These are calculated by DFT in VASP, in HSE06, a dielectric-dependent PBE0, r²SCAN and PBEsol, all at HSE06's static structure, with no spin–orbit coupling. Even in the hybrids, a small isotropic part can be off by tens of per cent or more for that reason, as each record's tests on radicals show. Each cell has one k-point. For the same spin density a coupling goes as 1/S. Against measured couplings, HSE06's median error in size was 7% for nuclei other than transition-metal guests' own, which passed our check, and 39% for those, which missed it: d³ and d⁵ ions were too small, and the d⁷ and d⁸ ions of Co, Ni and Cu too large."], "members": [{"member": "N_P, S = 1/2", "HSE06": 2498.0, "DD-PBE0": 2289.0, "r²SCAN": 2406.0, "PBEsol": 1978.0}, {"member": "v_Ga, S = 1", "HSE06": -24.9, "DD-PBE0": -20.6, "r²SCAN": -22.8, "PBEsol": -14.7}], "agreement": {"margin": 1.0, "all methods": {"on_each_member's_sign": {"agree": 2, "disagree": 0}, "on_each_pair's_order": {"agree": 1, "disagree": 0}}, "DD-PBE0 against HSE06": {"on_each_member's_sign": {"agree": 2, "disagree": 0}, "on_each_pair's_order": {"agree": 1, "disagree": 0}, "mean_difference": -102.0, "mean_absolute_difference_as_percent_of_the_mean_size": 8.5, "mean_absolute_difference_in_changes_between_members_as_percent_of_their_mean_size": 8.5}, "r²SCAN against HSE06": {"on_each_member's_sign": {"agree": 2, "disagree": 0}, "on_each_pair's_order": {"agree": 1, "disagree": 0}, "mean_difference": -45.0, "mean_absolute_difference_as_percent_of_the_mean_size": 3.7, "mean_absolute_difference_in_changes_between_members_as_percent_of_their_mean_size": 3.7}, "PBEsol against HSE06": {"on_each_member's_sign": {"agree": 2, "disagree": 0}, "on_each_pair's_order": {"agree": 1, "disagree": 0}, "mean_difference": -255.0, "mean_absolute_difference_as_percent_of_the_mean_size": 21.0, "mean_absolute_difference_in_changes_between_members_as_percent_of_their_mean_size": 21.0}}}, {"quantity": "the principal hyperfine coupling of ³¹P, for the shell and along the axis where it's largest in HSE06, in MHz", "methods_and_checks": ["These are calculated by DFT in VASP, in HSE06, a dielectric-dependent PBE0, r²SCAN and PBEsol, all at HSE06's static structure, with no spin–orbit coupling. Even in the hybrids, a small isotropic part can be off by tens of per cent or more for that reason, as each record's tests on radicals show. Each cell has one k-point. For the same spin density a coupling goes as 1/S. Against measured couplings, HSE06's median error in size was 7% for nuclei other than transition-metal guests' own, which passed our check, and 39% for those, which missed it: d³ and d⁵ ions were too small, and the d⁷ and d⁸ ions of Co, Ni and Cu too large."], "members": [{"member": "N_P, S = 1/2", "HSE06": 186.0, "DD-PBE0": 173.0, "r²SCAN": 191.0, "PBEsol": 152.0}, {"member": "v_Ga, S = 1", "HSE06": 405.0, "DD-PBE0": 355.0, "r²SCAN": 404.0, "PBEsol": 314.0}], "agreement": {"margin": 1.0, "all methods": {"on_each_member's_sign": {"agree": 2, "disagree": 0}, "on_each_pair's_order": {"agree": 1, "disagree": 0}}, "DD-PBE0 against HSE06": {"on_each_member's_sign": {"agree": 2, "disagree": 0}, "on_each_pair's_order": {"agree": 1, "disagree": 0}, "mean_difference": -31.5, "mean_absolute_difference_as_percent_of_the_mean_size": 10.7, "mean_absolute_difference_in_changes_between_members_as_percent_of_their_mean_size": 16.9}, "r²SCAN against HSE06": {"on_each_member's_sign": {"agree": 2, "disagree": 0}, "on_each_pair's_order": {"agree": 1, "disagree": 0}, "mean_difference": 2.0, "mean_absolute_difference_as_percent_of_the_mean_size": 1.0, "mean_absolute_difference_in_changes_between_members_as_percent_of_their_mean_size": 2.7}, "PBEsol against HSE06": {"on_each_member's_sign": {"agree": 2, "disagree": 0}, "on_each_pair's_order": {"agree": 1, "disagree": 0}, "mean_difference": -62.5, "mean_absolute_difference_as_percent_of_the_mean_size": 21.2, "mean_absolute_difference_in_changes_between_members_as_percent_of_their_mean_size": 26.0}}}]}